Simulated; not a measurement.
{"formula": "Ra2EuB6O12", "space_group": "R-3", "property": "plasma frequency and Fermi velocity", "method": {"name": "r²SCAN", "program": "The DFT code and BoltzTraP2 26.3.1", "known_error": "In our tests on 28 metals, its plasma frequencies missed the measured ones by 13% in the median and were mostly too high, most of all in the magnets Fe and FeSn, at 1.7 and 2.6 times the measured."}, "notes": ["BoltzTraP2 interpolated the bands from 336 irreducible k-points. The sums over the Fermi surface are at 300 K, without spin–orbit coupling. The plasma frequency is Drude's, unscreened. All electrons are taken to have one mean free path λ, which isn't calculated. Correlations that make electrons heavier are left out.", "r²SCAN puts europium's filled 4f states too high, so the real crystal may be a semiconductor, with no Fermi surface.", "These are the figures of the magnetic order that is given, and can change much with that order.", "The remaining notes are on the crystal's structure and ground state.", "Nearly all the compounds of Ra from which the hull is built are copies of like elements' compounds, so a missing competing phase is likelier than usual.", "r²SCAN can make the volume of a compound of divalent Eu 5% too small.", "r²SCAN can choose the wrong magnetic order in a metal."], "caution": "Some of these results are doubtful; see the notes after them.", "structure": {"cell": {"a": 7.333, "c": 18.479}, "sites": [["Ra", "6c", 0, 0, 0.2084], ["Eu", "3a", 0, 0, 0], ["B", "18f", 0.0444, 0.2131, 0.5816], ["O", "18f", 0.0059, 0.7478, 0.0895], ["O", "18f", 0.0425, 0.2058, 0.4163]], "relaxed_in": "r²SCAN", "starting_structure": "a guess, made by putting other elements into another crystal's structure, with its cell estimated from like compounds, by learned potentials and a fit to DFT's volumes"}, "values": {"plasma_frequency_eV": 0.33, "rms_fermi_velocity_1e5_m_per_s": 1.39, "resistivity_times_mean_free_path_1e-16_ohm_m2": null, "lowest_plasma_frequency_eV": 0.31, "highest_plasma_frequency_eV": 0.38, "resistivity_times_mean_free_path_along_best_axis_1e-16_ohm_m2": 965, "resistivity_times_mean_free_path_along_worst_axis_1e-16_ohm_m2": null, "spin_polarisation_of_current_percent": 61}, "ground_state": {"method": "r²SCAN", "program": "dft", "energy_above_hull_meV_per_atom": 0, "magnetic_order": "ferromagnetic", "kind_of_order_is_decided_in_this_method": false}, "notes_on_the_results": {"notes": ["The plasma frequency is 0.31 eV in the ab plane and 0.38 along c, with a root mean square of 0.33.", "The resistivity times λ is 1200 × 10⁻¹⁶ Ω m² in the ab plane and 965 along c, with a harmonic mean of 1100. A product of over 999 isn't given as a value, since it is only rough, and the k-mesh's noise can make it far too low.", "The mean plasma frequency is 0.30 eV for the majority spin and 0.15 eV for the minority spin, which add in squares. In these sums the two spins have 0.03 and 0.00 states per eV and atom. With one relaxation time, the current's spin polarisation is 61%, in favour of the majority spin.", "In this method it has few carriers, whose number rests on a slight overlap of the bands, so these figures are only rough.", "The remaining notes are on the crystal's structure and ground state.", "The magnetic order is undecided, since the lowest states are too close to rank with confidence. The spins lie 7.3 Å or more apart and hardly couple, so they would be paramagnetic at all but the lowest temperatures.", "r²SCAN puts europium's filled 4f states too high, which often closes a gap, and then makes its magnetic order unreliable. In that functional the crystal's electrons nearly fill whole bands, so the real one may well be a semiconductor.", "Spin–orbit coupling takes the ground state's density of states at the Fermi level from 0.05 to 0.49 per eV per atom."]}, "run_times": {"this_property": ["r²SCAN single point with band energies, 5 runs (21 atoms, 7×7×7 k-mesh, spin-polarised): from 91 s (bands at 125 k-points) to 1.9 min (bands at 336 k-points) on 16 vCPUs (Intel Xeon), summing to 8.5 min.", "BoltzTraP2, band interpolation and Boltzmann transport, 3 runs (21 atoms, 9 bands): from 5 s (56 irreducible k-points) to 7 s (336 irreducible k-points) on 4 vCPUs (Intel Xeon), summing to 18 s.", "Together these used 2.3 vCPU-hours."]}}